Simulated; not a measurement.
{"film": "amorphous In–Zn oxide (In:Zn = 5:1)", "defect": "an added O₂ molecule", "series": "O₂ molecules in amorphous In–Zn oxide (In:Zn = 5:1), from site to site", "method": "Plane-wave PAW DFT in our DFT code, at the one k-point (¼, ¼, ¼) and at the film's own fixed lattice. r²SCAN found the structures, with the middle of a smooth cutoff at 330 eV in the searches and then at 540 eV. HSE06, DD-PBE0 and HISS are single points at those structures, at 510 eV. DD-PBE0 has 1/ε∞ = 0.244 of exact exchange, by the film's calculated ε∞, and HISS is a double range-separated hybrid. An even number of electrons was relaxed without spin, and then tested for a lower magnetic state in r²SCAN, but not in the hybrids. \"HSE06, relaxed\" is no single point, but has each structure converged again in HSE06. At each charge DFT relaxed starting structures about the site. Where a first round of those gave a form of the wanted sort, with an even number of electrons, a learned potential proposed more. The lowest form of that sort was taken, which needn't be the lowest in the cell. Where hops were searched, it then settled, step by step, into any lower minimum that it reaches with its charge kept, either over less than 0.2 eV or, if that minimum is no hop away, by a way no higher than its lowest hop. The film wasn't annealed about it. The two added O stay bonded: as a molecule at 0, a superoxide at −1 and a peroxide at −2. Unlike other even forms, the molecule was relaxed with spin, as a triplet, and has to keep at least 1.4 of its spin of 2 on its own atoms. Two separate added O may lie lower, and so may the charge −4, as two oxide ions. The first starts lay within about 3.5 Å of the chosen O, and were followed wherever they relaxed to. No dispersion correction was added, which would lower a molecule's energy in the film. Its turning and rattling are treated as harmonic vibrations, which is crude in a wide void. A hop moves the defect by over 1.5 Å, or changes which anions are bonded to each other. It keeps its charge all the way, and in r²SCAN has a barrier back of at least 0.15 eV. Ways on which the charge leaves for a band weren't aimed at, and don't count. A hop may only cross the void that it's in, and leaving that can take several times as much, so the lowest doesn't show how mobile it is. It starts beside its cell's widest void, so the barriers to leaving that are probably higher than those between narrower places. Only the triplet's moves to other voids were aimed at, and at most sites only to those in which the molecule has at least 1.6 of its spin. That shuts out narrow voids, and any where it shares its spin with the film's O. A way counts if it keeps 1.4 at every minimum, though it may have less at a saddle. Splitting, or bonding to the film's O as a singlet, may be easier. A hop's barrier is r²SCAN's highest saddle over the start, with no zero-point energy or correction for images. Where it has several, those within 0.1 eV of that one were tested too, and some lower ones, as where its prefactor is large. Its rate adds the waiting time over any of them that lengthens the wait by a quarter or more in some method. An untested one may still be the slowest. A rate is along that one way, and counts no time in any minimum but the start. A hop's end may fall further. A single hop may be undone, so these aren't the activation energies of diffusion. Climbing-image nudged elastic bands (NEBs) ran towards the likeliest neighbouring minima. A saddle was sought at each hump, and any that converged was relaxed down both sides, until saddles, or NEBs with no hump, joined the two ends, or a few rounds had run. The lowest hops found are given, with each sort of end in turn. Rates are from harmonic transition-state theory with quantum modes and no thermal expansion, times Skodje and Truhlar's tunnelling factor for a parabolic barrier. A prefactor is one saddle's rate divided by exp(−barrier/kT), so it includes the zero-point energy, which the barrier leaves out. Every method's rate has r²SCAN's prefactor, in which any other mode within 15 cm⁻¹ of zero counts as 15. The modes are the whole cell's, at the lower cutoff. Structures and charges are r²SCAN's. A way that was still unjoined after a few rounds of NEBs was dropped, unless those put it under every joined hop, in which case more were run. In, Ga and Zn count as bonded to O, F or N within 2.65, 2.35 and 2.5 Å, and to Cl within 0.35 more. Two anions are bonded within 2.1 Å, or 2.3 with Cl. A metal's count of O leaves out an added O₂. Its bond to O is broken or made if it passes that length by 0.15 Å on both sides.", "film's_making": "The film is modelled by 7 cubic, periodic and stoichiometric cells of 174 atoms, with no surface and no hydrogen of their own. A learned potential cooled each from a melt, at 30 K/ps from 1,900 to 700 K, at no pressure. Most compositions were cooled more slowly, but those like this one then tend to crystallise. 1 more of this film's cells was dropped for beginning to crystallise. r²SCAN relaxed the cells to zero pressure, though a cube keeps a shear stress of about 1 GPa, and aged them: it put a vacancy (neutral, and +2) or a proton at each O, or a hydride beside each metal atom, relaxed, undid that and relaxed again, and kept any form that was over 0.04 eV lower with no O–O or metal–metal bond. A wider search can still find lower ones. A sputtered or ALD film isn't made so, and its structure may differ.", "known_errors": "At 14 sites of seven such defects in two compositions, r²SCAN's search was repeated with about twice the starts and paths. Two, of F and Cl in an O's place, found lower starts and hadn't ended. Of the others' 14 lowest barriers, eight stayed within 0.05 eV, and six fell, by 3 to 23%, so a lower hop is often missed. Converged again in cells four times as large, in r²SCAN at the lower cutoff, 13 barriers moved by 0.06 eV (root mean square; 4% of their mean), and one of them by about 20%. Another, which moves 26 atoms, didn't converge there. At the same structures, 94 r²SCAN barriers, none of them O₂'s, differed in VASP by 0.05 eV (root mean square; 4% of their mean), and the oxide ion's by 9%. Against the RPA at the same structures, 131 barriers of F, Cl, N₂ and the oxide ion differed by 8% in r²SCAN, 4% in HSE06, 5% in DD-PBE0 and 14% in HISS (root mean squares, over their mean of 1.3 eV). These defects' prefactors weren't tested, and nor was the harmonic approximation.", "lab_check": "We know of no measured barrier or rate that is surely this defect's, so these values are unchecked.", "cell": {"atoms": "In60 Zn12 O102", "side_Å": 13.24, "film's_density_g/cm³": 6.63}, "site": "cell 5, site 156, an O that was chosen beside its cell's widest void", "charges": [{"charge": "0", "start": {"it_is": "a triplet O₂ molecule", "bonds": ["O–O at 1.210 Å"], "its_anions": [{"atom": "O", "its_metals_(and_how_many_O_each_has)": "none", "Bader_charge_e": -0.02, "spin": 0.96}, {"atom": "O", "its_metals_(and_how_many_O_each_has)": "none", "Bader_charge_e": -0.12, "spin": 0.83}]}, "search": "12 relaxations at neighbouring places, 4 NEBs and 4 saddles, some of which may be the same", "hops": "None with a converged saddle, and its charge and spin kept all the way, was found within about 3.5 eV, which doesn't show that there is none.", "notes": ["In r²SCAN, HSE06, DD-PBE0, HISS and relaxed HSE06, another charge's lowest form lies under this one, so it may sooner change its charge in a film that has free electrons. Doing so in place may take more."]}], "note_on_the_runs": "A run of rough relaxations has up to four, with the time of all and the steps of the longest.", "run_times": ["rough r²SCAN relaxations of a search, in our DFT code, 3 runs (176 atoms): 2,649 to 4,214 s each on 8 vCPUs (Intel Xeon).", "rough r²SCAN bands, with their saddles and descents, in our DFT code, 4 runs (176 atoms): 329 to 4,887 s each on 8 vCPUs (AMD EPYC, Intel Xeon)."]}